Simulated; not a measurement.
{"series": "Selective deposition: MoCl₅ [molybdenum pentachloride] on a layer of Hthd [2,2,6,6-tetramethyl-3,5-heptanedione (enol)] on each surface", "what_changes": "the surface", "about": "These values are gathered from the members' own records, and the series may have further members that aren't given here. A pair of members is compared in the methods that have both. The methods disagree on it if two put it in opposite orders, each by more than any stated margin, and it's otherwise too close to tell if one is within that margin. Signs are counted likewise. A percentage is null where the mean size is within the margin. Agreement between methods doesn't show that they're right.", "quantities": [{"quantity": "the whole precursor's adsorption energy on the full layer, in eV", "methods_and_checks": ["Plane-wave PAW DFT on slabs in the DFT code. Learned potentials proposed the structures, r²SCAN+rVV10 converged them, and any other method is a single point on those. Energies have no zero-point terms. Each member has the fastest of its searched reactions, by transition-state theory at 250 °C and 10 Pa, so the sort can change along the series. A product can fall back until its by-product leaves, or until a further step uses it up, which is assumed to take a second. An H atom that splits off an arriving molecule on a metal is assumed not to return. The layer is one packing in a small periodic cell, on an ideal slab, and a missing molecule repeats in every cell. A real layer has a range of gaps, and boundaries and dirt, and can spread aside to make room. A co-reactant can also change it, as by hydrolysing a silane's remaining ligands. So these numbers don't say whether a real film grows. No barrier in a layer has been checked against a measurement. Forty cases on layers were searched again, from another seed and with twice the effort. In r²SCAN+rVV10, 76 bound states moved by 0.06 eV on average (5% of the binding), and three were lower by 0.2 to 0.9 eV. 126 reactions' tops moved by 0.15 eV (13% of their mean distance from the gas's level): 12 were lower by 0.2 to 1.3 eV, and 14 higher by 0.2 to 1.0. So the fastest rate at 250 °C moved over a hundredfold on 17 of 75 faces. Both searches share their potentials and their rules for sites, and can miss the same path. These are calculated steps on ideal slabs, and no forecast of whether or where a film grows, even where the methods agree. A rule that we built on such steps called 22 of 50 published cases of selective deposition rightly (44%), where always saying “no selectivity” gets 25."], "members": [{"member": "amorphous SiO₂ with 4.1 OH per nm²", "r²SCAN+rVV10": -0.66, "rev-vdW-DF2": -0.58, "optB88-vdW": -0.87, "HSE06-D3(BJ)": -0.81}, {"member": "amorphous Si₃N₄ with 4.3 NH₂ and 4.3 NH per nm²", "r²SCAN+rVV10": -0.77, "rev-vdW-DF2": -0.7, "optB88-vdW": -0.94, "HSE06-D3(BJ)": -0.63}, {"member": "bare Mo(110)", "r²SCAN+rVV10": -6.24, "rev-vdW-DF2": -5.67, "optB88-vdW": -5.62}, {"member": "bare TiN(100)", "r²SCAN+rVV10": -5.58, "rev-vdW-DF2": -4.66, "optB88-vdW": -4.96}, {"member": "bare W(110)", "r²SCAN+rVV10": -3.31, "rev-vdW-DF2": -2.38, "optB88-vdW": -2.56}], "agreement": {"margin": 0.1, "all methods": {"on_each_member's_sign": {"agree": 5, "disagree": 0}, "on_each_pair's_order": {"agree": 9, "disagree": 1}}, "rev-vdW-DF2 against r²SCAN+rVV10": {"on_each_member's_sign": {"agree": 5, "disagree": 0}, "on_each_pair's_order": {"agree": 10, "disagree": 0}, "mean_difference": 0.514, "mean_absolute_difference_as_percent_of_the_mean_size": 15.5, "mean_absolute_difference_in_changes_between_members_as_percent_of_their_mean_size": 16.0}, "optB88-vdW against r²SCAN+rVV10": {"on_each_member's_sign": {"agree": 5, "disagree": 0}, "on_each_pair's_order": {"agree": 9, "disagree": 0, "too_close_to_tell": 1}, "mean_difference": 0.322, "mean_absolute_difference_as_percent_of_the_mean_size": 14.3, "mean_absolute_difference_in_changes_between_members_as_percent_of_their_mean_size": 17.0}, "HSE06-D3(BJ) against r²SCAN+rVV10": {"on_each_member's_sign": {"agree": 2, "disagree": 0}, "on_each_pair's_order": {"agree": 0, "disagree": 1}, "mean_difference": -0.005, "mean_absolute_difference_as_percent_of_the_mean_size": 20.3, "mean_absolute_difference_in_changes_between_members_as_percent_of_their_mean_size": 263.6}}}, {"quantity": "the energy of the fastest reaction's top on the full layer, from the reactants, in eV", "methods_and_checks": ["Plane-wave PAW DFT on slabs in the DFT code. Learned potentials proposed the structures, r²SCAN+rVV10 converged them, and any other method is a single point on those. Energies have no zero-point terms. Each member has the fastest of its searched reactions, by transition-state theory at 250 °C and 10 Pa, so the sort can change along the series. A product can fall back until its by-product leaves, or until a further step uses it up, which is assumed to take a second. An H atom that splits off an arriving molecule on a metal is assumed not to return. The layer is one packing in a small periodic cell, on an ideal slab, and a missing molecule repeats in every cell. A real layer has a range of gaps, and boundaries and dirt, and can spread aside to make room. A co-reactant can also change it, as by hydrolysing a silane's remaining ligands. So these numbers don't say whether a real film grows. No barrier in a layer has been checked against a measurement. Forty cases on layers were searched again, from another seed and with twice the effort. In r²SCAN+rVV10, 76 bound states moved by 0.06 eV on average (5% of the binding), and three were lower by 0.2 to 0.9 eV. 126 reactions' tops moved by 0.15 eV (13% of their mean distance from the gas's level): 12 were lower by 0.2 to 1.3 eV, and 14 higher by 0.2 to 1.0. So the fastest rate at 250 °C moved over a hundredfold on 17 of 75 faces. Both searches share their potentials and their rules for sites, and can miss the same path. These are calculated steps on ideal slabs, and no forecast of whether or where a film grows, even where the methods agree. A rule that we built on such steps called 22 of 50 published cases of selective deposition rightly (44%), where always saying “no selectivity” gets 25."], "members": [{"member": "amorphous SiO₂ with 4.1 OH per nm²", "note": "O–H* + MoCl₅ → O–MoCl₄* + HCl.", "r²SCAN+rVV10": 0.42, "rev-vdW-DF2": 0.59, "optB88-vdW": 0.3, "HSE06-D3(BJ)": 0.38}, {"member": "amorphous Si₃N₄ with 4.3 NH₂ and 4.3 NH per nm²", "note": "N–H* + MoCl₅ → N–MoCl₄* + HCl. Its top is a constrained structure, and no saddle.", "r²SCAN+rVV10": 0.93, "rev-vdW-DF2": 1.16, "optB88-vdW": 0.96, "HSE06-D3(BJ)": 0.89}, {"member": "bare Mo(110)", "note": "MoCl₅ → MoCl₄* + Cl*, where the product has changes beyond this equation (1 more Cl parted from the Mo). It's taken to have no barrier, which DFT didn't test. Somewhere on its path other bonds changed too, or an inhibitor was pushed up."}, {"member": "bare TiN(100)", "note": "No further reaction was searched, since in the learned potential the precursor reacts freely with the face itself. The products of scission of its Mo–Cl bond didn't keep their bonds as DFT relaxed them."}, {"member": "bare W(110)", "note": "MoCl₅ → its products* (Mo–Cl parted). It's taken to have no barrier, which DFT didn't test."}], "agreement": {"margin": 0.1, "all methods": {"on_each_member's_sign": {"agree": 2, "disagree": 0}, "on_each_pair's_order": {"agree": 1, "disagree": 0}}, "rev-vdW-DF2 against r²SCAN+rVV10": {"on_each_member's_sign": {"agree": 2, "disagree": 0}, "on_each_pair's_order": {"agree": 1, "disagree": 0}, "mean_difference": 0.2, "mean_absolute_difference_as_percent_of_the_mean_size": 29.6, "mean_absolute_difference_in_changes_between_members_as_percent_of_their_mean_size": 11.8}, "optB88-vdW against r²SCAN+rVV10": {"on_each_member's_sign": {"agree": 2, "disagree": 0}, "on_each_pair's_order": {"agree": 1, "disagree": 0}, "mean_difference": -0.045, "mean_absolute_difference_as_percent_of_the_mean_size": 11.1, "mean_absolute_difference_in_changes_between_members_as_percent_of_their_mean_size": 29.4}, "HSE06-D3(BJ) against r²SCAN+rVV10": {"on_each_member's_sign": {"agree": 2, "disagree": 0}, "on_each_pair's_order": {"agree": 1, "disagree": 0}, "mean_difference": -0.04, "mean_absolute_difference_as_percent_of_the_mean_size": 5.9, "mean_absolute_difference_in_changes_between_members_as_percent_of_their_mean_size": 0.0}}}, {"quantity": "the whole precursor's adsorption energy on the layer with one molecule missing, in eV", "methods_and_checks": ["Plane-wave PAW DFT on slabs in the DFT code. Learned potentials proposed the structures, r²SCAN+rVV10 converged them, and any other method is a single point on those. Energies have no zero-point terms. Each member has the fastest of its searched reactions, by transition-state theory at 250 °C and 10 Pa, so the sort can change along the series. A product can fall back until its by-product leaves, or until a further step uses it up, which is assumed to take a second. An H atom that splits off an arriving molecule on a metal is assumed not to return. The layer is one packing in a small periodic cell, on an ideal slab, and a missing molecule repeats in every cell. A real layer has a range of gaps, and boundaries and dirt, and can spread aside to make room. A co-reactant can also change it, as by hydrolysing a silane's remaining ligands. So these numbers don't say whether a real film grows. No barrier in a layer has been checked against a measurement. Forty cases on layers were searched again, from another seed and with twice the effort. In r²SCAN+rVV10, 76 bound states moved by 0.06 eV on average (5% of the binding), and three were lower by 0.2 to 0.9 eV. 126 reactions' tops moved by 0.15 eV (13% of their mean distance from the gas's level): 12 were lower by 0.2 to 1.3 eV, and 14 higher by 0.2 to 1.0. So the fastest rate at 250 °C moved over a hundredfold on 17 of 75 faces. Both searches share their potentials and their rules for sites, and can miss the same path. These are calculated steps on ideal slabs, and no forecast of whether or where a film grows, even where the methods agree. A rule that we built on such steps called 22 of 50 published cases of selective deposition rightly (44%), where always saying “no selectivity” gets 25."], "members": [{"member": "amorphous SiO₂ with 4.1 OH per nm²", "r²SCAN+rVV10": -1.27, "rev-vdW-DF2": -1.09, "optB88-vdW": -1.35, "HSE06-D3(BJ)": -1.3}, {"member": "amorphous Si₃N₄ with 4.3 NH₂ and 4.3 NH per nm²", "note": "It's held by a transfer of charge, with no bond, and so this depends on its coverage.", "r²SCAN+rVV10": -1.14, "rev-vdW-DF2": -0.98, "optB88-vdW": -1.33, "HSE06-D3(BJ)": -1.08}, {"member": "bare Mo(110)", "r²SCAN+rVV10": -7.27, "rev-vdW-DF2": -6.73, "optB88-vdW": -6.72}, {"member": "bare TiN(100)", "r²SCAN+rVV10": -6.71, "rev-vdW-DF2": -5.81, "optB88-vdW": -6.12}, {"member": "bare W(110)", "note": "No sound bound state of the whole precursor was found, but a pose reacted as DFT relaxed it."}], "agreement": {"margin": 0.1, "all methods": {"on_each_member's_sign": {"agree": 4, "disagree": 0}, "on_each_pair's_order": {"agree": 5, "disagree": 0, "too_close_to_tell": 1}}, "rev-vdW-DF2 against r²SCAN+rVV10": {"on_each_member's_sign": {"agree": 4, "disagree": 0}, "on_each_pair's_order": {"agree": 6, "disagree": 0}, "mean_difference": 0.445, "mean_absolute_difference_as_percent_of_the_mean_size": 10.9, "mean_absolute_difference_in_changes_between_members_as_percent_of_their_mean_size": 10.8}, "optB88-vdW against r²SCAN+rVV10": {"on_each_member's_sign": {"agree": 4, "disagree": 0}, "on_each_pair's_order": {"agree": 5, "disagree": 0, "too_close_to_tell": 1}, "mean_difference": 0.217, "mean_absolute_difference_as_percent_of_the_mean_size": 8.6, "mean_absolute_difference_in_changes_between_members_as_percent_of_their_mean_size": 12.5}, "HSE06-D3(BJ) against r²SCAN+rVV10": {"on_each_member's_sign": {"agree": 2, "disagree": 0}, "on_each_pair's_order": {"agree": 1, "disagree": 0}, "mean_difference": 0.015, "mean_absolute_difference_as_percent_of_the_mean_size": 3.7, "mean_absolute_difference_in_changes_between_members_as_percent_of_their_mean_size": 69.2}}}, {"quantity": "the energy of the fastest reaction's top on the layer with one molecule missing, from the reactants, in eV", "methods_and_checks": ["Plane-wave PAW DFT on slabs in the DFT code. Learned potentials proposed the structures, r²SCAN+rVV10 converged them, and any other method is a single point on those. Energies have no zero-point terms. Each member has the fastest of its searched reactions, by transition-state theory at 250 °C and 10 Pa, so the sort can change along the series. A product can fall back until its by-product leaves, or until a further step uses it up, which is assumed to take a second. An H atom that splits off an arriving molecule on a metal is assumed not to return. The layer is one packing in a small periodic cell, on an ideal slab, and a missing molecule repeats in every cell. A real layer has a range of gaps, and boundaries and dirt, and can spread aside to make room. A co-reactant can also change it, as by hydrolysing a silane's remaining ligands. So these numbers don't say whether a real film grows. No barrier in a layer has been checked against a measurement. Forty cases on layers were searched again, from another seed and with twice the effort. In r²SCAN+rVV10, 76 bound states moved by 0.06 eV on average (5% of the binding), and three were lower by 0.2 to 0.9 eV. 126 reactions' tops moved by 0.15 eV (13% of their mean distance from the gas's level): 12 were lower by 0.2 to 1.3 eV, and 14 higher by 0.2 to 1.0. So the fastest rate at 250 °C moved over a hundredfold on 17 of 75 faces. Both searches share their potentials and their rules for sites, and can miss the same path. These are calculated steps on ideal slabs, and no forecast of whether or where a film grows, even where the methods agree. A rule that we built on such steps called 22 of 50 published cases of selective deposition rightly (44%), where always saying “no selectivity” gets 25."], "members": [{"member": "amorphous SiO₂ with 4.1 OH per nm²", "note": "O–H* + MoCl₅ → O–MoCl₄* + HCl. Its top is a constrained structure, and no saddle. Its products apart lie higher still.", "r²SCAN+rVV10": -0.75, "rev-vdW-DF2": -0.63, "optB88-vdW": -0.88, "HSE06-D3(BJ)": -0.74}, {"member": "amorphous Si₃N₄ with 4.3 NH₂ and 4.3 NH per nm²", "note": "N–H* + MoCl₅ → N–MoCl₄* + HCl.", "r²SCAN+rVV10": -1.04, "rev-vdW-DF2": -0.84, "optB88-vdW": -1.13, "HSE06-D3(BJ)": -1.38}, {"member": "bare Mo(110)", "note": "MoCl₅ → MoCl₄* + Cl*. It's taken to have no barrier, which DFT didn't test."}, {"member": "bare TiN(100)", "note": "MoCl₅ → MoCl₄* + Cl*.", "r²SCAN+rVV10": -5.83, "rev-vdW-DF2": -4.97, "optB88-vdW": -5.32}, {"member": "bare W(110)", "note": "MoCl₅ → MoCl₄* + Cl*, where the product has changes beyond this equation (2 more Cl parted from the Mo). Somewhere on its path other bonds changed too, or an inhibitor was pushed up.", "r²SCAN+rVV10": -6.91, "rev-vdW-DF2": -6.36, "optB88-vdW": -6.31}], "agreement": {"margin": 0.1, "all methods": {"on_each_member's_sign": {"agree": 4, "disagree": 0}, "on_each_pair's_order": {"agree": 6, "disagree": 0}}, "rev-vdW-DF2 against r²SCAN+rVV10": {"on_each_member's_sign": {"agree": 4, "disagree": 0}, "on_each_pair's_order": {"agree": 6, "disagree": 0}, "mean_difference": 0.433, "mean_absolute_difference_as_percent_of_the_mean_size": 11.9, "mean_absolute_difference_in_changes_between_members_as_percent_of_their_mean_size": 11.0}, "optB88-vdW against r²SCAN+rVV10": {"on_each_member's_sign": {"agree": 4, "disagree": 0}, "on_each_pair's_order": {"agree": 6, "disagree": 0}, "mean_difference": 0.223, "mean_absolute_difference_as_percent_of_the_mean_size": 9.2, "mean_absolute_difference_in_changes_between_members_as_percent_of_their_mean_size": 12.0}, "HSE06-D3(BJ) against r²SCAN+rVV10": {"on_each_member's_sign": {"agree": 2, "disagree": 0}, "on_each_pair's_order": {"agree": 1, "disagree": 0}, "mean_difference": -0.165, "mean_absolute_difference_as_percent_of_the_mean_size": 19.6, "mean_absolute_difference_in_changes_between_members_as_percent_of_their_mean_size": 120.7}}}]}